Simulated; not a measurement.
{"series": "Diffusion of Si along the Σ3 (111)[1-10] symmetric tilt boundary of metals", "what_changes": "the host", "about": "These values are gathered from the members' own records, and the series may have further members that aren't given here. A pair of members is compared in the methods that have both. The methods disagree on it if two put it in opposite orders, each by more than any stated margin, and it's otherwise too close to tell if one is within that margin. Signs are counted likewise. A percentage is null where the mean size is within the margin. Agreement between methods doesn't show that they're right.", "quantities": [{"quantity": "activation energy in the easiest direction, in eV", "methods_and_checks": ["r²SCAN forms and saddles in the DFT code, from a learned potential's search, with the other methods as single points on those structures, scaled to their own lattices. They're at 0 K, with one defect in a small periodic cell. Each activation energy counts from the lowest state in its own cell, so a boundary that binds the mover can have a higher one than the crystal and still carry more. H, B, C, N and O were made to travel only as interstitials. This sort missed its lab check, of activation energies in metals. Differences between guests in one metal were off by 0.41 eV, or 148% of their measured size. Differences between metals' self-diffusion were off by 0.50 eV, or 54% of their measured size. Most guests' measurements are of the triple product, which includes segregation, and were compared with the route's top over the guest in the perfect crystal. The median of three of our higher-energy boundaries stood for a polycrystal. Each was taken in its easiest direction, though a real polycrystal needs the harder ones too."], "members": [{"member": "Al (fcc)", "r²SCAN": 1.3, "PBEsol": 1.19, "RPBE": 1.04}, {"member": "Cu (fcc)", "r²SCAN": 1.79, "PBEsol": 1.88, "RPBE": 1.53}, {"member": "Mo (bcc)", "r²SCAN": 1.97, "PBEsol": 1.97, "RPBE": 1.81}, {"member": "Rh (fcc)", "r²SCAN": 2.59, "PBEsol": 3.01, "RPBE": 2.4}, {"member": "Ta (bcc)", "note": "For Si as an interstitial, or on a site beside an interstitial Ta atom, at the boundary: the host can rebuild around it into a structure that is 5.21 eV lower in r²SCAN, at the relaxations' settings. That was set aside, so its forms here are only metastable, and a route through rebuilt ones might have a lower top. For Si as an interstitial, or on a site beside an interstitial Ta atom, at the boundary: its highest hop along [1-10] moves 5 atoms at once, by 8.0 Å in all, in a cell only 9.3 Å wide, so its barrier may depend on that width.", "r²SCAN": 2.78, "PBEsol": 2.72, "RPBE": 2.53}, {"member": "W (bcc)", "r²SCAN": 2.43, "PBEsol": 2.34, "RPBE": 2.2}, {"member": "Ir (fcc)", "r²SCAN": 2.81, "PBEsol": 3.28, "RPBE": 2.66}], "agreement": {"margin": 0.05, "all methods": {"on_each_member's_sign": {"agree": 7, "disagree": 0}, "on_each_pair's_order": {"agree": 19, "disagree": 1, "too_close_to_tell": 1}}, "PBEsol against r²SCAN": {"on_each_member's_sign": {"agree": 7, "disagree": 0}, "on_each_pair's_order": {"agree": 19, "disagree": 1, "too_close_to_tell": 1}, "mean_difference": 0.103, "mean_absolute_difference_as_percent_of_the_mean_size": 7.9, "mean_absolute_difference_in_changes_between_members_as_percent_of_their_mean_size": 40.8}, "RPBE against r²SCAN": {"on_each_member's_sign": {"agree": 7, "disagree": 0}, "on_each_pair's_order": {"agree": 20, "disagree": 0, "too_close_to_tell": 1}, "mean_difference": -0.214, "mean_absolute_difference_as_percent_of_the_mean_size": 9.6, "mean_absolute_difference_in_changes_between_members_as_percent_of_their_mean_size": 8.3}}}, {"quantity": "segregation energy of the lowest state, in eV (negative where it's bound)", "methods_and_checks": ["r²SCAN forms and saddles in the DFT code, from a learned potential's search, with the other methods as single points on those structures, scaled to their own lattices. They're at 0 K, with one defect in a small periodic cell. Each activation energy counts from the lowest state in its own cell, so a boundary that binds the mover can have a higher one than the crystal and still carry more. H, B, C, N and O were made to travel only as interstitials. This sort missed its lab check, of activation energies in metals. Differences between guests in one metal were off by 0.41 eV, or 148% of their measured size. Differences between metals' self-diffusion were off by 0.50 eV, or 54% of their measured size. Most guests' measurements are of the triple product, which includes segregation, and were compared with the route's top over the guest in the perfect crystal. The median of three of our higher-energy boundaries stood for a polycrystal. Each was taken in its easiest direction, though a real polycrystal needs the harder ones too."], "members": [{"member": "Al (fcc)", "r²SCAN": -0.03, "PBEsol": -0.02, "RPBE": -0.02}, {"member": "Cu (fcc)", "r²SCAN": -0.02, "PBEsol": -0.02, "RPBE": -0.01}, {"member": "Mo (bcc)", "r²SCAN": -0.96, "PBEsol": -0.81, "RPBE": -0.86}, {"member": "Rh (fcc)", "r²SCAN": -0.07, "PBEsol": -0.07, "RPBE": -0.06}, {"member": "Ta (bcc)", "note": "For Si as an interstitial, or on a site beside an interstitial Ta atom, at the boundary: the host can rebuild around it into a structure that is 5.21 eV lower in r²SCAN, at the relaxations' settings. That was set aside, so its forms here are only metastable, and a route through rebuilt ones might have a lower top. For Si as an interstitial, or on a site beside an interstitial Ta atom, at the boundary: its highest hop along [1-10] moves 5 atoms at once, by 8.0 Å in all, in a cell only 9.3 Å wide, so its barrier may depend on that width.", "r²SCAN": -1.7, "PBEsol": -1.63, "RPBE": -1.62}, {"member": "W (bcc)", "r²SCAN": -1.65, "PBEsol": -1.4, "RPBE": -1.43}, {"member": "Ir (fcc)", "r²SCAN": -0.12, "PBEsol": -0.13, "RPBE": -0.12}], "agreement": {"margin": 0.05, "all methods": {"on_each_member's_sign": {"agree": 5, "disagree": 0, "too_close_to_tell": 2}, "on_each_pair's_order": {"agree": 16, "disagree": 0, "too_close_to_tell": 5}}, "PBEsol against r²SCAN": {"on_each_member's_sign": {"agree": 5, "disagree": 0, "too_close_to_tell": 2}, "on_each_pair's_order": {"agree": 16, "disagree": 0, "too_close_to_tell": 5}, "mean_difference": 0.0671, "mean_absolute_difference_as_percent_of_the_mean_size": 10.8, "mean_absolute_difference_in_changes_between_members_as_percent_of_their_mean_size": 12.5}, "RPBE against r²SCAN": {"on_each_member's_sign": {"agree": 5, "disagree": 0, "too_close_to_tell": 2}, "on_each_pair's_order": {"agree": 16, "disagree": 0, "too_close_to_tell": 5}, "mean_difference": 0.0614, "mean_absolute_difference_as_percent_of_the_mean_size": 9.5, "mean_absolute_difference_in_changes_between_members_as_percent_of_their_mean_size": 9.9}}}, {"quantity": "activation energy in the easiest direction less the perfect crystal's, in eV", "methods_and_checks": ["r²SCAN forms and saddles in the DFT code, from a learned potential's search, with the other methods as single points on those structures, scaled to their own lattices. They're at 0 K, with one defect in a small periodic cell. Each activation energy counts from the lowest state in its own cell, so a boundary that binds the mover can have a higher one than the crystal and still carry more. H, B, C, N and O were made to travel only as interstitials. This sort missed its lab check, of activation energies in metals. Differences between guests in one metal were off by 0.41 eV, or 148% of their measured size. Differences between metals' self-diffusion were off by 0.50 eV, or 54% of their measured size. Most guests' measurements are of the triple product, which includes segregation, and were compared with the route's top over the guest in the perfect crystal. The median of three of our higher-energy boundaries stood for a polycrystal. Each was taken in its easiest direction, though a real polycrystal needs the harder ones too."], "members": [{"member": "Al (fcc)", "r²SCAN": -0.05, "PBEsol": -0.09, "RPBE": -0.07}, {"member": "Cu (fcc)", "r²SCAN": -0.02, "PBEsol": 0.01, "RPBE": -0.03}, {"member": "Mo (bcc)", "r²SCAN": -2.27, "PBEsol": -2.1, "RPBE": -1.98}, {"member": "Rh (fcc)", "r²SCAN": -0.26, "PBEsol": -0.23, "RPBE": -0.21}, {"member": "Ta (bcc)", "note": "For Si as an interstitial, or on a site beside an interstitial Ta atom, at the boundary: the host can rebuild around it into a structure that is 5.21 eV lower in r²SCAN, at the relaxations' settings. That was set aside, so its forms here are only metastable, and a route through rebuilt ones might have a lower top. For Si as an interstitial, or on a site beside an interstitial Ta atom, at the boundary: its highest hop along [1-10] moves 5 atoms at once, by 8.0 Å in all, in a cell only 9.3 Å wide, so its barrier may depend on that width.", "r²SCAN": -0.51, "PBEsol": -0.68, "RPBE": -0.61}, {"member": "W (bcc)", "r²SCAN": -2.83, "PBEsol": -2.64, "RPBE": -2.48}, {"member": "Ir (fcc)", "r²SCAN": -0.41, "PBEsol": -0.33, "RPBE": -0.33}], "agreement": {"margin": 0.05, "all methods": {"on_each_member's_sign": {"agree": 5, "disagree": 0, "too_close_to_tell": 2}, "on_each_pair's_order": {"agree": 20, "disagree": 0, "too_close_to_tell": 1}}, "PBEsol against r²SCAN": {"on_each_member's_sign": {"agree": 5, "disagree": 0, "too_close_to_tell": 2}, "on_each_pair's_order": {"agree": 20, "disagree": 0, "too_close_to_tell": 1}, "mean_difference": 0.0414, "mean_absolute_difference_as_percent_of_the_mean_size": 11.2, "mean_absolute_difference_in_changes_between_members_as_percent_of_their_mean_size": 11.8}, "RPBE against r²SCAN": {"on_each_member's_sign": {"agree": 5, "disagree": 0, "too_close_to_tell": 2}, "on_each_pair's_order": {"agree": 20, "disagree": 0, "too_close_to_tell": 1}, "mean_difference": 0.0914, "mean_absolute_difference_as_percent_of_the_mean_size": 14.2, "mean_absolute_difference_in_changes_between_members_as_percent_of_their_mean_size": 15.7}}}, {"quantity": "activation energy of that mover's dilute flux in the easiest direction less the perfect crystal's, in eV (with the segregation energy counted)", "methods_and_checks": ["r²SCAN forms and saddles in the DFT code, from a learned potential's search, with the other methods as single points on those structures, scaled to their own lattices. They're at 0 K, with one defect in a small periodic cell. Each activation energy counts from the lowest state in its own cell, so a boundary that binds the mover can have a higher one than the crystal and still carry more. H, B, C, N and O were made to travel only as interstitials. This sort missed its lab check, of activation energies in metals. Differences between guests in one metal were off by 0.41 eV, or 148% of their measured size. Differences between metals' self-diffusion were off by 0.50 eV, or 54% of their measured size. Most guests' measurements are of the triple product, which includes segregation, and were compared with the route's top over the guest in the perfect crystal. The median of three of our higher-energy boundaries stood for a polycrystal. Each was taken in its easiest direction, though a real polycrystal needs the harder ones too."], "members": [{"member": "Al (fcc)", "r²SCAN": -0.08, "PBEsol": -0.11, "RPBE": -0.09}, {"member": "Cu (fcc)", "r²SCAN": -0.05, "PBEsol": -0.01, "RPBE": -0.04}, {"member": "Mo (bcc)", "r²SCAN": -3.23, "PBEsol": -2.91, "RPBE": -2.84}, {"member": "Rh (fcc)", "r²SCAN": -0.33, "PBEsol": -0.3, "RPBE": -0.27}, {"member": "Ta (bcc)", "note": "For Si as an interstitial, or on a site beside an interstitial Ta atom, at the boundary: the host can rebuild around it into a structure that is 5.21 eV lower in r²SCAN, at the relaxations' settings. That was set aside, so its forms here are only metastable, and a route through rebuilt ones might have a lower top. For Si as an interstitial, or on a site beside an interstitial Ta atom, at the boundary: its highest hop along [1-10] moves 5 atoms at once, by 8.0 Å in all, in a cell only 9.3 Å wide, so its barrier may depend on that width.", "r²SCAN": -2.21, "PBEsol": -2.32, "RPBE": -2.22}, {"member": "W (bcc)", "r²SCAN": -4.47, "PBEsol": -4.04, "RPBE": -3.92}, {"member": "Ir (fcc)", "r²SCAN": -0.53, "PBEsol": -0.46, "RPBE": -0.45}], "agreement": {"margin": 0.05, "all methods": {"on_each_member's_sign": {"agree": 6, "disagree": 0, "too_close_to_tell": 1}, "on_each_pair's_order": {"agree": 20, "disagree": 0, "too_close_to_tell": 1}}, "PBEsol against r²SCAN": {"on_each_member's_sign": {"agree": 6, "disagree": 0, "too_close_to_tell": 1}, "on_each_pair's_order": {"agree": 20, "disagree": 0, "too_close_to_tell": 1}, "mean_difference": 0.107, "mean_absolute_difference_as_percent_of_the_mean_size": 9.4, "mean_absolute_difference_in_changes_between_members_as_percent_of_their_mean_size": 11.0}, "RPBE against r²SCAN": {"on_each_member's_sign": {"agree": 6, "disagree": 0, "too_close_to_tell": 1}, "on_each_pair's_order": {"agree": 20, "disagree": 0, "too_close_to_tell": 1}, "mean_difference": 0.153, "mean_absolute_difference_as_percent_of_the_mean_size": 10.2, "mean_absolute_difference_in_changes_between_members_as_percent_of_their_mean_size": 11.9}}}]}